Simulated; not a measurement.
{"property": "ideal shear strength", "host": "SiC", "host_structure": "zinc-blende", "load": "shear on (0 0 1) along [1 1 0]", "series": ["Ideal strengths of zinc-blende SiC", "The ideal strength of zinc-blende crystals in shear on (0 0 1) along [1 1 0]"], "definition": "The crystal's (0 0 1) planes, whose normal is z, are sheared evenly towards [1 1 0], which is x, with its atoms and the other five stresses relaxed. The ideal strength is the first peak of the true stress against the engineering strain, along a path that keeps the cell's periodicity and the symmetry that the load leaves. It is an upper bound for a crystal with no defects, and real ones usually fail far below it.", "method": "r²SCAN, PBEsol and RPBE each relaxed the crystal and followed its own path, in VASP 6.6.1 (a patched build), in a cell of 2 atoms with 13,824 k-points and Gaussian smearing of 0.1 eV. All values are from plane waves to 600 eV and the PAW datasets Si and C_GW_new. Stresses were corrected for the basis's Pulay stress. An optimiser of ours relaxed whatever the load's symmetry leaves free, until what was left should change the stress by about 1% or 0.02 GPa, though a point, even the peak, can be some 6% high where the crystal is about to give way. The highest point was then nudged, within that symmetry, and relaxed again more tightly. A fall of under 2% or 0.03 GPa isn't counted as a peak. The peak is the highest calculated point, so its strain can be off by half a step, and its stress can be about 2% low. HSE06 is a single point at r²SCAN's peak, on 343 k-points. Its stress is the slope of its energy along that path, with r²SCAN's change to the finer mesh added, so it only estimates its own peak. The runs had no spin, and at the highest stress a start from parallel moments found no lower state. r²SCAN's path was tested near its highest stress, and further back if it was unstable there. The test took the phonons by finite displacements (Phonopy), at the 16 wavevectors of a supercell of 32 atoms with 108 k-points, and long waves in every direction from the elastic constants under that stress. It misses instabilities at other wavevectors, and any that has healed by that strain. Wavevectors are in the conventional cell's reciprocal vectors. Gaps are those on the k-mesh. There is no spin–orbit coupling, zero-point motion or temperature.", "known_errors": "On the cases calculated so far, the main method missed its check against published measurements, most of them taken from abstracts or at second hand: a crystal's lowest limit in shear differed from the stress at an indenter's first pop-in by 38% (1.9 GPa) at the median of 22 crystals, and was the higher in 12, and the order was right in 83% of the pairs whose measurements differ by over 30%. In a sample of cases, a finer k-mesh with less smearing moved most peaks by under 1%, but several metals' by up to 7%. Where a curve pauses, the mesh can also decide whether that pause counts as the first peak, and so change the value severalfold. Single points in a second code, our DFT code, on the same structures gave most peak stresses within 2%, and all over 1 GPa within 6%. Where PBEsol's peak was estimated in the same way as HSE06's, as a test, it missed that functional's own by 1% at the median, but by over 10% in a few cases.", "peak_stress_GPa": {"r2SCAN": 50.1, "PBEsol": 49.4, "RPBE": 45.0, "HSE06": 52.0}, "agreement": "The methods span 7 GPa, or 14% of their mean size.", "strain_at_the_peak_percent": {"r2SCAN": 28.0, "PBEsol": 29.8, "RPBE": 26.7}, "how_the_path_ends": {"r2SCAN, PBEsol and RPBE": "The stress passes through a smooth peak."}, "earlier_instability": "In r²SCAN no tested phonon or long wave is clearly unstable at a strain of 24.5%, where the stress is 99% of its highest.", "peak_stress_over_modulus_under_this_load_r2SCAN": 0.191, "unstrained_crystal": {"space_group": "F-43m (216)", "conventional_cell_to_which_the_indices_refer": {"r2SCAN": {"a_ang": 4.355}, "PBEsol": {"a_ang": 4.359}, "RPBE": {"a_ang": 4.399}}, "modulus_under_this_load_from_the_elastic_constants_r2SCAN_GPa": 263, "the_same_from_a_parabola_through_the_path's_first_three_points_r2SCAN_GPa": 264, "structure_r2SCAN": {"cell_ang": [[1.54, 1.54, 2.177], [1.54, -1.54, 2.177], [3.079, 0.0, 0.0]], "atoms_ang": ["Si 0.000 0.000 0.000", "C 1.540 0.000 1.089"]}}, "path_r2SCAN": {"columns": ["strain_percent", "stress_GPa", "energy_meV_per_atom", "volume_change_percent", "strain_along_z_percent", "the_Si–C_bond_that_stretches_most_ang", "gap_eV"], "rows": ["0.0 | 0.0 | 0.0 | 0.0 | 0.0 | 1.886 | 1.72", "1.4 | 3.68 | 1.7 | 0.0 | 0.0 | 1.894 | 1.65", "3.5 | 9.16 | 10.3 | 0.1 | 0.1 | 1.907 | 1.51", "7.0 | 18.0 | 41.1 | 0.2 | 0.5 | 1.93 | 1.24", "10.5 | 26.4 | 91.6 | 0.5 | 1.2 | 1.956 | 0.92", "14.0 | 34.0 | 160.3 | 0.9 | 2.0 | 1.985 | 0.6", "17.5 | 40.7 | 245.3 | 1.3 | 3.0 | 2.019 | 0.3", "21.0 | 46.1 | 343.7 | 2.0 | 4.1 | 2.059 | 0.04", "24.5 | 49.7 | 451.3 | 2.8 | 5.3 | 2.111 | 0.0", "28.0 | 50.1 | 559.5 | 4.6 | 6.8 | 2.196 | 0.0", "28.5 | 50.0 | 575.0 | 4.8 | 7.1 | 2.208 | 0.0", "28.9 | 49.2 | 585.0 | 5.3 | 7.3 | 2.228 | 0.0"]}, "tests_of_stability_r2SCAN": {"columns": ["strain_percent", "lowest_phonon", "stiffness_of_the_softest_long_wave_GPa"], "rows": ["24.5 | 7.25 THz at q = (0.5, -0.5, 0) | 57.4"]}, "path_PBEsol_strain_percent_and_stress_GPa": "0.0 0.0; 1.4 3.41; 3.5 8.49; 7.0 16.7; 10.5 24.5; 14.0 31.7; 17.5 37.9; 21.0 42.9; 24.5 46.7; 28.0 49.3; 29.8 49.4; 30.6 48.9; 31.5 47.3", "path_RPBE_strain_percent_and_stress_GPa": "0.0 0.0; 1.4 3.3; 3.5 8.21; 7.0 16.2; 10.5 23.7; 14.0 30.5; 17.5 36.4; 21.0 41.2; 24.5 44.4; 26.7 45.0; 28.0 44.9; 28.9 44.4; 29.8 43.1", "at_the_highest_stress_r2SCAN": {"space_group": "Cm (8)", "stresses_xx_yy_zz_yz_xz_xy_GPa_tension_positive": [0.03, 0.0, -0.01, 0.0, 50.1, 0.0], "bonds_in_the_cell_with_their_lengths_unstrained_and_here_ang": ["1 Si–C: 1.89 to 2.20", "2 Si–C: 1.89 to 1.89", "1 Si–C: 1.89 to 1.78"], "structure": {"cell_ang": [[2.123, 1.534, 2.326], [2.123, -1.534, 2.326], [3.027, 0.0, 0.0]], "atoms_ang": ["Si 0.015 0.000 -0.056", "C 1.803 0.000 1.219"]}}, "gaps_there_on_HSE06's_mesh_eV": {"HSE06": 0.79, "r2SCAN": 0.2}, "run_times": ["r²SCAN relaxation of the crystal, in VASP (2 atoms): 84 s on 16 vCPUs (Intel Xeon).", "r²SCAN relaxations along the path, in VASP, 3 runs (2 atoms): 1,205 to 1,692 s each on 16 vCPUs (AMD EPYC).", "r²SCAN single point at the peak, and a trial of moments, in VASP (2 atoms): 567 s on 16 vCPUs (AMD EPYC).", "HSE06 single point at the peak, in VASP (2 atoms): 89 s on 32 vCPUs (Intel Xeon).", "r²SCAN single point at the peak, in VASP (2 atoms): 13 s on 16 vCPUs (AMD EPYC).", "r²SCAN phonons and stiffness of the unstrained crystal, in VASP (32 atoms): 985 s on 32 vCPUs (AMD EPYC).", "r²SCAN phonons and stiffness of the strained crystal, in VASP (32 atoms): 2,935 s on 32 vCPUs (AMD EPYC).", "PBEsol relaxation of the crystal, in VASP (2 atoms): 13 s on 16 vCPUs (AMD EPYC).", "PBEsol relaxations along the path, in VASP (2 atoms): 1,204 s on 16 vCPUs (AMD EPYC).", "RPBE relaxation of the crystal, in VASP (2 atoms): 18 s on 16 vCPUs (AMD EPYC).", "RPBE relaxations along the path, in VASP (2 atoms): 1,320 s on 16 vCPUs (AMD EPYC)."]}